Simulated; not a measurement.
{"formula": "RaPb3Cl8", "space_group": "Pm-3m", "property": "Bader charges", "method": {"name": "r²SCAN+rVV10, with Bader's analysis of the density", "program": "our DFT code", "known_error": "In our tests on over 100 crystals, our DFT code's and VASP's mean charges of an element differed by 0.01 e in the median, and by about 0.3 e at most, in perchlorates, where our DFT code's match a calculation with all the electrons."}, "notes": ["A Bader charge is not an oxidation state: in a salt it's usually smaller, and in an alloy it also counts how the atoms share the space.", "Our own script averages the atoms' charges, and gives any maximum of the density on a bond between two like atoms of a non-metal or metalloid to those atoms.", "The values leave out spin–orbit coupling.", "The remaining notes are on the crystal's structure and ground state.", "Nearly all the compounds of Ra from which the hull is built are copies of like elements' compounds, so a missing competing phase is likelier than usual.", "Without spin–orbit coupling, the gap in r²SCAN+rVV10 of a halide of Tl or Pb is typically about 10% too narrow.", "With spin–orbit coupling a gap in r²SCAN+rVV10 is usually too narrow, so it needn't be nearer the real one than the gap without."], "structure": {"cell": {"a": 7.089}, "sites": [["Ra", "1a", 0, 0, 0], ["Pb", "3c", 0, 0.5, 0.5], ["Cl", "8g", 0.2582, 0.2582, 0.2582]], "relaxed_in": "r²SCAN+rVV10", "starting_structure": "a guess, made by putting other elements into another crystal's structure, with its cell estimated from like compounds, by learned potentials and a fit to DFT's volumes"}, "values": {"mean_charges_e": {"Ra": 1.64, "Pb": 1.39, "Cl": -0.73}, "mean_basin_volumes_Å3": {"Ra": 29.3, "Pb": 23.9, "Cl": 30.4}}, "ground_state": {"method": "r²SCAN+rVV10", "program": "our DFT code", "energy_above_hull_meV_per_atom": 44, "magnetic_order": "none"}, "notes_on_the_results": {"notes": ["The basins leave out 3% of the cell, where the density is under 0.001 electrons per bohr³."]}, "run_times": {"this_property": ["Our DFT code, r²SCAN+rVV10 single point with Bader charges (12 atoms, 108 k-points): 20 s on 4 vCPUs (Intel Xeon)."]}}